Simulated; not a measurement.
{"property": "segregation of a dopant, solute or vacancy to a planar fault", "host": "SiC", "host_structure": "4H", "fault": "single Shockley stacking fault (3,1) on (0 0 0 1)", "guest": "Hf on a site of Si, neutral", "series": ["Guests on sites of Si at the single Shockley stacking fault (3,1) on (0 0 0 1) in 4H-SiC"], "definition": "A segregation energy is that of the cell with the guest at a site, less that with it at the reference, 13.5 Å from the fault's middle. A negative one means that the fault binds the guest. The fault's numbers are Zhdanov's, counted towards the Si face. The record is for this charge alone, which needn't be the stable one. The perfect crystal has two unlike sites, and the reference is the lower, which is cubic. Far from the fault the hexagonal one lies 0.231 eV higher in r²SCAN, and that much of such a site's energy isn't the fault's doing.", "method": "r²SCAN in VASP 6.6.1, with plane waves and PAW, in a fixed periodic cell of 288 sites, in which the faults lie 30 Å apart and the guest 10.7 Å from its images. The learned potential PET-MAD, which knows no charge, relaxed 24 starts, with the guest or its neighbours pushed off each site. r²SCAN relaxed every atom, from each ideal site, shaken and without symmetry. It took the PAW files C, Si and Hf_sv_GW, and our own optimiser moved the atoms. Any Bader charges are critic2's, on VASP's grid, and any moments are within the PAW spheres. The plane waves had a cutoff of 500 eV, with Gaussian smearing of 0.01 eV, and energies are taken to zero width. The k-mesh was 2×2×1, shifted off Γ. Each final structure was run with and without spin, unless it had closed shells and a gap of over 0.4 eV, and the lower state kept. HSE06 and PBEsol repeated the main sites as single points on r²SCAN's structures, at 500 and 500 eV. The structures were scaled by 1.001 for PBEsol, which brings the pure host to that functional's own volume. HSE06 began from r²SCAN's spin, at the one k-point (¼, ¼, ¼) and with a coarser grid for the orbitals, and its energies add r²SCAN's change from those to its own mesh and grid. There is no spin–orbit coupling, and no vibration or temperature. Neighbours are listed out to 2.30 Å, or to 1.22 times the nearest one's distance if that is more. The clean fault's and the perfect crystal's values are from smaller cells, with their own meshes and cutoffs.", "known_errors": "No segregation energy has been checked against a measurement. Wider or longer cells moved ten guests' energies by 0.003 eV (3%) on average, and at most by 0.019. A search with about three times the starts, and harder shakes, changed one of 32 cases drawn at random by over 0.01 eV: an interstitial H, by 0.08. None of those guests had a lone pair. Any checks and tests that are quoted were made in another program, our DFT code, on like cells. On 33 cases in semiconductors, the two programs' segregation energies differed on average by 0.005 eV (2%) in r²SCAN and 0.004 (2%) in HSE06, and at most by 0.04 of 1.5 eV.", "segregation_energy_on_the_site_nearest_the_fault's_middle_eV": {"r2SCAN": 0.212, "HSE06": 0.209, "PBEsol": 0.173}, "agreement": "The methods agree on the sign. They span 0.039, or 20% of their mean size.", "lowest_site_near_the_fault": {"height_ang": 4.09, "segregation_energy_eV": {"r2SCAN": -0.006, "HSE06": -0.011, "PBEsol": 0.001}}, "sites": [{"height_ang": -0.95, "segregation_energy_eV": {"r2SCAN": 0.212, "HSE06": 0.209, "PBEsol": 0.173}, "r2SCAN": {"without_the_guest": {"stacking": "cubic", "neighbours_ang": "3 C at 1.883, 1 C at 1.888"}, "neighbours_ang": "3 C at 2.087, 1 C at 2.096", "move_off_the_site_ang": 0.0, "bader_charge_e": 2.0, "gap_on_a_mesh_that_misses_the_band_edges_eV": 2.62}}, {"height_ang": 1.57, "segregation_energy_eV": {"r2SCAN": 0.202, "HSE06": 0.193, "PBEsol": 0.172}, "r2SCAN": {"without_the_guest": {"stacking": "hexagonal", "neighbours_ang": "3 C at 1.884, 1 C at 1.893"}, "neighbours_ang": "4 C at 2.089", "move_off_the_site_ang": 0.01, "bader_charge_e": 2.0, "gap_on_a_mesh_that_misses_the_band_edges_eV": 2.64}}, {"height_ang": -3.47, "segregation_energy_eV": {"r2SCAN": 0.009}, "r2SCAN": {"without_the_guest": {"stacking": "cubic", "neighbours_ang": "3 C at 1.882, 1 C at 1.888"}, "neighbours_ang": "3 C at 2.091, 1 C at 2.116", "move_off_the_site_ang": 0.07, "bader_charge_e": 2.0, "gap_on_a_mesh_that_misses_the_band_edges_eV": 2.65}}, {"height_ang": 4.09, "segregation_energy_eV": {"r2SCAN": -0.006, "HSE06": -0.011, "PBEsol": 0.001}, "r2SCAN": {"without_the_guest": {"stacking": "hexagonal", "neighbours_ang": "3 C at 1.884, 1 C at 1.893"}, "neighbours_ang": "3 C at 2.093, 1 C at 2.110", "move_off_the_site_ang": 0.07, "bader_charge_e": 2.0, "gap_on_a_mesh_that_misses_the_band_edges_eV": 2.7}}, {"height_ang": -13.54, "role": "the reference", "stands_at_eV": 0.0, "r2SCAN": {"without_the_guest": {"stacking": "cubic", "neighbours_ang": "3 C at 1.882, 1 C at 1.888"}, "neighbours_ang": "3 C at 2.091, 1 C at 2.115", "move_off_the_site_ang": 0.07, "bader_charge_e": 2.0, "gap_on_a_mesh_that_misses_the_band_edges_eV": 2.75}}, {"height_ang": 14.16, "segregation_energy_eV": {"r2SCAN": 0.231}, "r2SCAN": {"without_the_guest": {"stacking": "hexagonal", "neighbours_ang": "3 C at 1.885, 1 C at 1.894"}, "neighbours_ang": "4 C at 2.089", "move_off_the_site_ang": 0.0, "bader_charge_e": 2.0, "gap_on_a_mesh_that_misses_the_band_edges_eV": 2.75}}], "relaxation_volume_at_the_reference_from_the_cell's_pressure_r2SCAN_ang3": 10.1, "clean_fault_r2SCAN": {"energy_mJ_per_m2": 15.1, "expansion_along_the_normal_ang": 0.001, "volume_for_each_site_ang3": 10.32}, "perfect_crystal_r2SCAN": {"space_group": "P6_3mc (186)", "unstrained_cell_to_which_the_indices_refer": {"a_ang": 3.076, "b_ang": 3.076, "c_ang": 10.071, "alpha": 90.0, "beta": 90.0, "gamma": 120.0}, "bulk_modulus_at_fixed_shape_and_sites_GPa": 228, "unstrained_gap_on_its_own_denser_mesh_eV": 2.61}, "structures_r2SCAN": {"about": "The atoms are those nearest the guest, in Å from it, with z along the fault's normal.", "cell_ang": [[9.228, -5.328, 0.0], [0.0, 10.655, 0.0], [-1.538, -0.888, 30.214]], "at_a_height_of_-0.95_ang": ["Hf 0.000 0.000 0.000", "C -1.702 -0.983 -0.703", "C 0.000 1.965 -0.703", "C 1.702 -0.983 -0.703", "C 0.000 0.000 2.096", "Si 1.549 2.705 -0.012", "Si 3.118 -0.011 -0.012", "Si -1.568 -2.695 -0.011", "Si 1.568 -2.695 -0.012", "Si -3.118 -0.011 -0.011", "Si -1.549 2.705 -0.012", "Si -1.554 0.897 2.563", "Si 0.000 -1.794 2.563", "Si 1.554 0.897 2.563", "Si -1.569 -0.906 -2.555", "Si -0.001 1.810 -2.556", "Si 1.568 -0.906 -2.556"], "at_the_reference": ["Hf 0.000 0.000 0.000", "C -1.726 -0.997 -0.633", "C 0.001 1.993 -0.633", "C 1.726 -0.996 -0.633", "C -0.001 -0.001 2.115", "C 0.000 0.000 -3.035", "Si -1.583 -0.915 -2.478", "Si 0.001 1.828 -2.478", "Si 1.584 -0.914 -2.478", "Si 1.552 2.711 0.061", "Si 3.124 -0.012 0.061", "Si -1.571 -2.700 0.061", "Si 1.572 -2.699 0.061", "Si -3.123 -0.012 0.061", "Si -1.551 2.711 0.061", "Si 1.548 0.893 2.617", "Si 0.000 -1.789 2.617", "Si -1.549 0.893 2.617"]}, "run_times": ["r²SCAN relaxation of the perfect crystal, in VASP (8 atoms): 614 s on 16 vCPUs (AMD EPYC).", "r²SCAN relaxation of a fault, with single points of it and of the perfect crystal, in VASP (24 atoms): 473 s on 32 vCPUs (AMD EPYC).", "a search of a guest's sites and forms on the learned potential PET-MAD (288 atoms): 200 s on 16 vCPUs (AMD EPYC).", "r²SCAN runs of the wide cell without a guest, in VASP, 2 runs (288 atoms): 1,220 to 6,084 s each on 32 vCPUs (AMD EPYC).", "r²SCAN relaxation and single point of a guest at one site, in VASP, 6 runs (288 atoms): 3,247 to 5,685 s each on 32 vCPUs (AMD EPYC).", "HSE06 single points on r²SCAN's structures, in VASP, 4 runs (288 atoms): 2,283 to 3,212 s each on 32 vCPUs (AMD EPYC, Intel Xeon).", "PBEsol search for the perfect crystal's volume, in VASP (8 atoms): 41 s on 16 vCPUs (AMD EPYC).", "PBEsol single points on r²SCAN's structures, in VASP, 4 runs (288 atoms): 408 to 664 s each on 32 vCPUs (AMD EPYC)."]}